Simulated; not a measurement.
{"material": "C2/c SrGeO₃(10-1) on I-42d SiO₂(110)", "family": "junctions of semiconductors and insulators", "design": {"substrate": "SiO2 I-42d", "film": "SrGeO3", "fit": 1}, "method": "One abrupt interface between two stoichiometric slabs in vacuum, at 0 K, with the film strained to the substrate. Indices are on the axes of each space group's standard setting. Each crystal was relaxed beforehand in r²SCAN+rVV10 in VASP. The learned potential PET-MAD ranked its faces and endings, and with D3 chose the arrangement, and but for magnetic metals and some other magnets set the film's thinning and inner displacements and each slab's far face, which DFT holds as they are. r²SCAN+rVV10 in our DFT code (PAW, 480 eV, dipole correction) relaxed up to 6 Å on each side of the interface, and the same atoms of each slab alone, for up to three pairs of endings. The values are those of the pair with the highest work of separation less the cost of its two cuts, which is the potential's less what the bare slabs gain in DFT. Band edges are those of the unstrained bulk crystals in HSE06, plus any spin–orbit shift from r²SCAN in VASP, lined up by the atoms' potentials in each slab's middle, and followed to the interface along any field there.", "check_against_measurements": {"summary": "The valence offsets were compared with published measurements on 103 pairs, whatever face was measured, and the conduction offsets on 40, many of them derived from measured gaps. They were 0.91 and 0.93 eV off (root mean square). Half of the valence offsets were within 0.38 eV, but 19 missed by over 1 eV, and the worst by 3.9 eV. Sorted afterwards, those with a face that is said to be made neutral by a partly filled plane, or with a warning of a field, did no better than predicting no change, and those with a gap of over 6 eV were about 1.2 eV off. The work and the dipole are unchecked. About a fifth of the library was added after this comparison: most of its magnets, ordered alloys and semimetals, every crystal of over 24 atoms, and those with Pr, Nd or a noble gas.", "properties": {"valence offset": {"bar": "missed, with a mean error in a change of 0.92 eV, against a bar of 0.35 and 1.76 for predicting no change", "least_change_taken_as_resolved": "0.95 eV"}, "conduction offset": {"bar": "missed, with a mean error in a change of 0.70 eV, against a bar of 0.35 and 1.42 for predicting no change", "least_change_taken_as_resolved": "0.95 eV"}}}, "known_limit": "Our DFT code often warns that a k-mesh, which is shifted off Γ, lacks the crystal's symmetry. For 107 bulk crystals with that warning, the HSE06 gaps were within 0.1 eV of VASP's. Its effect on the slabs is untested.", "warnings": ["Only those faces of SrGeO₃ that have small cells were tried, so it may have one of lower energy.", "Nothing tests how far the two crystals would react in time, or whether this interface could be grown. Other faces, endings or oxygen contents can give very different values."], "caution": "Some of these results are doubtful; see the notes after them.", "substrate": {"formula": "SiO2", "space_group": "I-42d", "lattice_lengths_A": [4.886, 4.886, 7.298], "face": "(110)", "cells_in_the_ending": 1, "outer_planes_before_relaxing": "O, Si at 0.5 Å, O at 1.0 Å, O at 1.7 Å", "on_the_relaxed_bare_face": "each element's outermost atom lies at a depth of 0.0 Å for O and 1.2 Å for Si", "hse06_gap_eV": 7.83, "r2scan_rvv10_gap_without_spin_orbit_coupling_eV": 6.53, "spin_orbit_coupling_included": false, "bare_ionisation_energy_eV": 9.65, "bare_electron_affinity_eV": 1.83}, "film": {"formula": "SrGeO3", "space_group": "C2/c", "lattice_lengths_A": [12.496, 7.228, 11.258], "face": "(10-1)", "cells_in_the_ending": 1, "outer_planes_before_relaxing": "O₂, Sr₂Ge₂ at 1.3 Å, O₄ at 1.7 Å, O₂ at 1.9 Å", "on_the_relaxed_bare_face": "each element's outermost atom lies at a depth of 0.0 Å for O, 1.1 Å for Sr and 1.2 Å for Ge", "note": "The lattice lengths are the unstrained crystal's, and the bare levels the strained film's.", "hse06_gap_eV": 5.27, "r2scan_rvv10_gap_without_spin_orbit_coupling_eV": 4.02, "spin_orbit_coupling_included": true, "bare_ionisation_energy_eV": 8.03, "bare_electron_affinity_eV": 2.76}, "fit": "1 cell of SrGeO₃(10-1) on 4 of SiO₂(110), with [010] along [001], in 100.8 Å² and 252 atoms; the film is strained by +2.7% and +1.0% in the plane and −0.9% along its normal", "values": {"valence_offset_eV": 1.46, "conduction_offset_eV": -1.1, "work_of_separation_J_per_m2": 1.11, "shortest_distance_across_A": 1.61, "interface_dipole_eV": -0.16, "alignment": "straddling (type I), with the lower conduction edge in SrGeO₃ and the higher valence edge in SrGeO₃"}, "standard_errors": {}, "definitions": {"valence_offset_eV": "The film's valence edge less the substrate's.", "conduction_offset_eV": "The film's conduction edge less the substrate's.", "work_of_separation_J_per_m2": "The energy to part the interface into two relaxed slabs, with the film still strained.", "shortest_distance_across_A": "The shortest distance between an atom of the substrate and one of the film.", "interface_dipole_eV": "How far joining raises the film's levels against the substrate's, from where a common vacuum level puts them."}, "search": ["the learned potential PET-MAD, with D3's dispersion, relaxed 32 placings, and has a work of separation of 1.65 J/m² for this one", "SiO₂ ends, before relaxing and in one cell of its face, in O, Si at 0.5 Å, O at 1.0 Å, O at 1.7 Å", "SrGeO₃ ends, before relaxing and in one cell of its face, in O₂, Sr₂Ge₂ at 1.3 Å, O₄ at 1.7 Å, O₂ at 1.9 Å"], "other_endings": [], "bonding": "shortest distance across 1.61 Å (O–Si, the film's atom first); contacts within 1.17 times their covalent radii and 0.7 Å of both atoms' shortest: O–Si 2.0 per nm² at 1.61–1.62 Å, Ge–O 1.0 per nm² at 2.02 Å, Sr–O 5.0 per nm² at 2.57–2.99 Å", "structure": {"cell_A": [[-5.3, 5.017, 0.0], [-9.5, -10.035, 0.0], [0.0, 0.0, 51.84]], "symbols": "O Si O O Si O O Si O O Si O O Si O O Si O O Si O O Si O O Si O O Si O O Si O O Si O O Si O O Si O O Si O O Si O O Si O O Si O O Si O O Si O O Si O O Si O O Si O O Si O O Si O O Si O O Si O O Si O O Si O O Si O O Si O O Si O O Si O O Si O O Si O O Si O O Si O O Si O O Si O O Si O O Si O O Si O O Si O O Si O O O Sr Sr Ge Ge O O O O O O Sr Sr Ge Ge O O O O O O O O Ge Ge Sr Sr O O O O Sr Sr Ge Ge O O O O O O Sr Sr Ge Ge O O O O O O O O Ge Ge Sr Sr O O O O Sr Sr Ge Ge O O O O O O Sr Sr Ge Ge O O O O O O O O Ge Ge Sr Sr O O O O Sr Sr Ge Ge O O O O O O Sr Sr Ge Ge O O O O O O O O Ge Ge Sr Sr O O", "substrate_atoms": 132, "positions_from_the_learned_potential_A": [[-9.05, -2.94, 6.57], [-7.87, -2.54, 7.42], [-7.28, -1.07, 7.7], [-7.04, -3.53, 8.39], [-7.25, -5.05, 8.91], [-9.02, -0.28, 9.44], [-6.51, -0.28, 10.14], [-9.76, -5.02, 10.67], [-9.59, -3.49, 11.15], [-9.72, -0.98, 11.9], [-9.91, -2.51, 12.4], [-6.4, -2.78, 12.89], [-8.91, -2.78, 13.63], [-7.4, -2.51, 14.12], [-7.21, -0.98, 14.61], [-7.08, -3.49, 15.36], [-7.26, -5.02, 15.85], [-9.05, -0.27, 16.34], [-6.54, -0.27, 17.09], [-9.78, -5.02, 17.58], [-9.59, -3.49, 18.07], [-9.72, -0.98, 18.81], [-9.91, -2.51, 19.31], [-6.38, -2.76, 19.88], [-8.95, -2.81, 20.53], [-7.46, -2.54, 21.07], [-7.38, -1.03, 21.61], [-7.31, -3.59, 22.27], [-7.32, -5.11, 22.76], [-8.99, 0.01, 23.52], [-6.45, -0.42, 23.96], [-9.71, -6.12, 24.5], [-9.16, -5.72, 25.93], [-4.02, -2.94, 6.57], [-2.84, -2.54, 7.42], [-2.26, -1.07, 7.7], [-7.32, 1.49, 8.39], [-7.52, -0.03, 8.91], [-4.0, -0.28, 9.44], [-1.49, -0.28, 10.14], [-10.04, -0.0, 10.67], [-4.56, -3.49, 11.15], [-4.7, -0.98, 11.9], [-4.89, -2.51, 12.4], [-6.67, 2.24, 12.89], [-3.89, -2.78, 13.63], [-2.38, -2.51, 14.12], [-2.19, -0.98, 14.61], [-7.35, 1.53, 15.36], [-7.54, 0.0, 15.85], [-4.03, -0.27, 16.34], [-1.51, -0.27, 17.09], [-10.05, 0.0, 17.58], [-4.56, -3.49, 18.07], [-4.7, -0.98, 18.81], [-4.89, -2.51, 19.31], [-6.67, 2.22, 19.78], [-3.86, -2.77, 20.54], [-7.64, 2.48, 21.03], [-2.1, -1.02, 21.55], [-7.27, 1.5, 22.26], [-7.52, 0.01, 22.84], [-3.98, -0.31, 23.24], [-1.47, -0.13, 24.0], [-4.9, -4.17, 24.16], [-5.05, -2.7, 23.48], [-4.3, 2.08, 6.57], [-3.12, 2.48, 7.42], [-12.03, -6.09, 7.7], [-2.29, 1.49, 8.39], [-2.5, -0.03, 8.91], [-13.78, -5.29, 9.44], [-11.26, -5.3, 10.14], [-5.01, -0.0, 10.67], [-4.84, 1.53, 11.15], [-4.97, 4.03, 11.9], [-5.16, 2.51, 12.4], [-11.15, -7.8, 12.89], [-4.16, 2.24, 13.63], [-2.65, 2.51, 14.12], [-11.96, -6.0, 14.61], [-2.32, 1.53, 15.36], [-2.51, 0.0, 15.85], [-13.8, -5.29, 16.34], [-11.29, -5.29, 17.09], [-5.03, -0.0, 17.58], [-4.84, 1.53, 18.07], [-4.97, 4.03, 18.81], [-5.16, 2.51, 19.31], [-11.15, -7.74, 19.81], [-4.17, 2.24, 20.54], [-12.17, -7.5, 21.04], [-12.05, -6.01, 21.62], [-2.34, 1.5, 22.23], [-2.49, -0.01, 22.73], [-13.7, -4.92, 23.41], [-11.17, -5.45, 24.06], [-5.03, -1.19, 24.1], [-4.56, -1.3, 25.62], [-8.77, -7.96, 6.57], [-7.59, -7.56, 7.42], [-7.01, -6.09, 7.7], [-12.07, -3.53, 8.39], [-12.27, -5.05, 8.91], [-8.75, -5.29, 9.44], [-6.24, -5.3, 10.14], [-14.79, -5.02, 10.67], [-9.31, -8.51, 11.15], [-9.45, -6.0, 11.9], [-9.64, -7.53, 12.4], [-11.43, -2.78, 12.89], [-8.64, -7.8, 13.63], [-7.13, -7.53, 14.12], [-6.94, -6.0, 14.61], [-12.1, -3.49, 15.36], [-12.29, -5.02, 15.85], [-8.78, -5.29, 16.34], [-6.26, -5.29, 17.09], [-0.0, -0.0, 17.58], [-9.31, -8.51, 18.07], [-9.45, -6.0, 18.81], [-9.64, -7.53, 19.31], [-11.44, -2.79, 19.75], [-8.61, -7.81, 20.55], [-12.38, -2.55, 21.03], [-6.84, -6.05, 21.54], [-11.91, -3.51, 22.26], [-12.17, -4.99, 22.87], [-8.73, -5.63, 23.29], [-6.23, -5.12, 24.0], [-9.58, -9.36, 24.34], [-9.78, -7.77, 24.31], [-10.79, -6.54, 45.27], [-7.24, -0.4, 45.27], [-5.18, 0.29, 44.14], [-10.22, -4.46, 44.14], [-11.09, -7.67, 44.05], [-8.34, -0.76, 44.05], [-4.38, -4.59, 43.78], [-9.83, -8.94, 43.78], [-12.21, -3.39, 43.57], [-4.01, -1.64, 43.56], [-3.01, 1.43, 43.67], [-9.2, -2.22, 43.67], [-6.29, -6.04, 42.64], [-1.67, -0.89, 42.64], [-4.44, -3.11, 42.78], [-13.65, -3.91, 42.78], [-7.24, -0.57, 42.57], [-10.97, -6.56, 42.58], [-5.72, 1.71, 42.02], [-8.77, -4.92, 42.03], [-5.85, -3.47, 41.85], [-13.93, -5.33, 41.85], [-8.43, -7.61, 41.54], [-3.13, -3.11, 41.54], [-7.05, 0.78, 41.41], [-9.64, -6.3, 41.41], [-3.45, 2.58, 41.18], [-8.03, -2.6, 41.18], [-10.48, -1.41, 40.6], [-2.13, 0.2, 40.61], [-7.34, 0.0, 39.91], [-10.39, -6.63, 39.91], [-9.17, -9.02, 39.43], [-4.51, -3.94, 39.43], [-10.84, -2.27, 39.16], [-2.96, -0.23, 39.16], [-4.19, 1.07, 39.01], [-9.48, -3.43, 39.01], [-6.74, -3.03, 38.83], [-13.47, -6.18, 38.82], [-12.2, -3.21, 38.68], [-3.78, -1.66, 38.68], [-6.2, -0.5, 37.87], [-10.95, -5.52, 37.86], [-4.32, 2.47, 37.86], [-8.09, -3.48, 37.87], [-1.72, 0.01, 37.87], [-10.69, -1.02, 37.86], [-9.71, -7.83, 37.05], [-8.63, 0.65, 37.05], [-5.67, 2.01, 36.9], [-8.43, -4.86, 36.91], [-8.21, -2.08, 36.73], [-2.93, 2.43, 36.72], [-1.57, 1.26, 36.57], [-9.45, -0.78, 36.57], [-7.44, -7.05, 36.3], [-2.6, -2.09, 36.3], [-5.06, -0.96, 35.75], [-11.51, -4.38, 35.77], [-1.94, 0.36, 35.15], [-10.29, -1.24, 35.13], [-9.06, -3.59, 34.6], [-4.4, 1.49, 34.6], [-5.43, -1.86, 34.33], [-12.34, -4.84, 34.33], [-8.28, -8.55, 34.18], [-4.07, -3.03, 34.18], [-6.63, 2.4, 34.0], [-8.06, -5.77, 33.99], [-6.79, -2.8, 33.85], [-13.17, -6.27, 33.85], [-0.79, -0.1, 33.04], [-5.54, -5.12, 33.03], [-8.41, -7.16, 33.03], [-7.98, 1.95, 33.04], [-11.11, -4.6, 33.04], [-5.28, -0.61, 33.03], [-9.6, -2.41, 32.22], [-3.22, 1.06, 32.22], [-9.76, -7.62, 32.07], [-8.32, 0.56, 32.08], [-2.8, -1.68, 31.9], [-7.02, -7.2, 31.89], [-10.96, -3.35, 31.74], [-4.04, -0.38, 31.74], [-7.33, -1.62, 31.47], [-11.99, -6.7, 31.47], [-5.0, 4.29, 31.04], [-6.0, -3.99, 30.87], [-11.3, -4.21, 30.29], [-4.98, -0.72, 30.36], [-3.58, -3.32, 29.83], [-8.44, -7.95, 29.76], [-5.27, 3.57, 29.52], [-6.85, -4.3, 29.4], [-8.08, -3.01, 29.31], [-3.86, 2.48, 29.37], [-10.65, -7.14, 29.02], [-7.81, -0.31, 28.94], [-6.56, 2.65, 28.83], [-7.73, -5.73, 28.95], [-10.1, -4.63, 28.05], [-5.33, 0.29, 28.25], [-8.21, -1.73, 28.02], [-12.05, -7.57, 28.13], [-5.7, -4.11, 28.06], [-14.55, -5.05, 28.43], [-4.05, -1.96, 27.94], [-12.53, -3.41, 27.35], [-9.71, -2.13, 27.31], [-2.95, 1.0, 27.34], [-12.29, -6.18, 27.01], [-6.8, -1.86, 26.9], [-5.23, -2.7, 26.92], [-13.41, -4.84, 27.1], [-2.16, -1.03, 26.71], [-6.56, -6.15, 26.67], [-4.75, -4.0, 25.76], [-14.64, -4.92, 25.84]], "relaxed_positions_A": [[-9.05, -2.94, 6.57], [-7.87, -2.54, 7.42], [-7.28, -1.07, 7.7], [-7.04, -3.53, 8.39], [-7.25, -5.05, 8.91], [-9.02, -0.28, 9.44], [-6.51, -0.28, 10.14], [-9.76, -5.02, 10.67], [-9.59, -3.49, 11.15], [-9.72, -0.98, 11.9], [-9.91, -2.51, 12.4], [-6.4, -2.78, 12.89], [-8.91, -2.78, 13.63], [-7.4, -2.51, 14.12], [-7.21, -0.98, 14.61], [-7.08, -3.49, 15.36], [-7.26, -5.02, 15.85], [-9.05, -0.27, 16.34], [-6.54, -0.27, 17.09], [-9.78, -5.02, 17.58], [-9.59, -3.49, 18.07], [-9.72, -0.98, 18.81], [-9.91, -2.51, 19.31], [-6.38, -2.76, 19.88], [-8.95, -2.81, 20.53], [-7.46, -2.54, 21.06], [-7.39, -1.02, 21.6], [-7.32, -3.59, 22.27], [-7.31, -5.11, 22.75], [-8.98, 0.01, 23.53], [-6.43, -0.42, 23.95], [-9.71, -6.12, 24.49], [-9.15, -5.71, 25.92], [-4.02, -2.94, 6.57], [-2.84, -2.54, 7.42], [-2.26, -1.07, 7.7], [-7.32, 1.49, 8.39], [-7.52, -0.03, 8.91], [-4.0, -0.28, 9.44], [-1.49, -0.28, 10.14], [-10.04, -0.0, 10.67], [-4.56, -3.49, 11.15], [-4.7, -0.98, 11.9], [-4.89, -2.51, 12.4], [-6.67, 2.24, 12.89], [-3.89, -2.78, 13.63], [-2.38, -2.51, 14.12], [-2.19, -0.98, 14.61], [-7.35, 1.53, 15.36], [-7.54, 0.0, 15.85], [-4.03, -0.27, 16.34], [-1.51, -0.27, 17.09], [-10.05, 0.0, 17.58], [-4.56, -3.49, 18.07], [-4.7, -0.98, 18.81], [-4.89, -2.51, 19.31], [-6.67, 2.21, 19.77], [-3.86, -2.77, 20.53], [-7.64, 2.48, 21.03], [-2.09, -1.02, 21.54], [-7.27, 1.5, 22.26], [-7.52, 0.01, 22.84], [-3.97, -0.32, 23.22], [-1.46, -0.13, 23.99], [-4.9, -4.17, 24.16], [-5.05, -2.71, 23.47], [-4.3, 2.08, 6.57], [-3.12, 2.48, 7.42], [-12.03, -6.09, 7.7], [-2.29, 1.49, 8.39], [-2.5, -0.03, 8.91], [-13.78, -5.29, 9.44], [-11.26, -5.3, 10.14], [-5.01, -0.0, 10.67], [-4.84, 1.53, 11.15], [-4.97, 4.03, 11.9], [-5.16, 2.51, 12.4], [-11.15, -7.8, 12.89], [-4.16, 2.24, 13.63], [-2.65, 2.51, 14.12], [-11.96, -6.0, 14.61], [-2.32, 1.53, 15.36], [-2.51, 0.0, 15.85], [-13.8, -5.29, 16.34], [-11.29, -5.29, 17.09], [-5.03, 0.0, 17.58], [-4.84, 1.53, 18.07], [-4.97, 4.03, 18.81], [-5.16, 2.51, 19.31], [-11.15, -7.74, 19.81], [-4.17, 2.24, 20.54], [-12.17, -7.5, 21.04], [-12.05, -6.01, 21.61], [-2.34, 1.5, 22.22], [-2.48, -0.01, 22.72], [-13.69, -4.92, 23.41], [-11.16, -5.44, 24.05], [-5.02, -1.19, 24.09], [-4.55, -1.31, 25.61], [-8.77, -7.96, 6.57], [-7.59, -7.56, 7.42], [-7.01, -6.09, 7.7], [-12.07, -3.53, 8.39], [-12.27, -5.05, 8.91], [-8.75, -5.29, 9.44], [-6.24, -5.3, 10.14], [-14.79, -5.02, 10.67], [-9.31, -8.51, 11.15], [-9.45, -6.0, 11.9], [-9.64, -7.53, 12.4], [-11.43, -2.78, 12.89], [-8.64, -7.8, 13.63], [-7.13, -7.53, 14.12], [-6.94, -6.0, 14.61], [-12.1, -3.49, 15.36], [-12.29, -5.02, 15.85], [-8.78, -5.29, 16.34], [-6.26, -5.29, 17.09], [0.0, 0.0, 17.58], [-9.31, -8.51, 18.07], [-9.45, -6.0, 18.81], [-9.64, -7.53, 19.31], [-11.44, -2.8, 19.74], [-8.62, -7.81, 20.55], [-12.38, -2.55, 21.02], [-6.84, -6.04, 21.51], [-11.91, -3.5, 22.25], [-12.16, -4.99, 22.86], [-8.72, -5.64, 23.27], [-6.22, -5.13, 23.97], [-9.57, -9.36, 24.34], [-9.78, -7.77, 24.3], [-10.78, -6.55, 45.27], [-7.23, -0.4, 45.27], [-5.17, 0.29, 44.14], [-10.21, -4.46, 44.14], [-11.08, -7.67, 44.05], [-8.33, -0.76, 44.05], [-4.37, -4.59, 43.78], [-9.82, -8.94, 43.78], [-12.2, -3.39, 43.57], [-4.0, -1.64, 43.56], [-3.0, 1.43, 43.66], [-9.19, -2.22, 43.66], [-6.28, -6.04, 42.64], [-1.66, -0.89, 42.64], [-4.43, -3.11, 42.78], [-13.64, -3.91, 42.78], [-7.23, -0.57, 42.57], [-10.96, -6.56, 42.57], [-5.71, 1.71, 42.02], [-8.76, -4.92, 42.02], [-5.84, -3.47, 41.84], [-13.92, -5.33, 41.84], [-8.42, -7.61, 41.54], [-3.12, -3.12, 41.53], [-7.04, 0.77, 41.41], [-9.63, -6.3, 41.41], [-3.44, 2.58, 41.18], [-8.02, -2.61, 41.18], [-10.47, -1.41, 40.6], [-2.12, 0.2, 40.61], [-7.33, 0.0, 39.91], [-10.38, -6.63, 39.91], [-9.16, -9.02, 39.43], [-4.5, -3.94, 39.43], [-10.83, -2.27, 39.16], [-2.95, -0.23, 39.16], [-4.18, 1.07, 39.01], [-9.47, -3.44, 39.01], [-6.73, -3.03, 38.83], [-13.46, -6.18, 38.82], [-12.19, -3.21, 38.68], [-3.77, -1.66, 38.68], [-6.19, -0.51, 37.86], [-10.94, -5.53, 37.86], [-4.31, 2.47, 37.86], [-8.08, -3.48, 37.87], [-1.71, 0.01, 37.86], [-10.68, -1.02, 37.86], [-9.7, -7.83, 37.04], [-8.62, 0.65, 37.05], [-5.66, 2.01, 36.9], [-8.42, -4.86, 36.91], [-8.2, -2.08, 36.72], [-2.92, 2.42, 36.71], [-1.56, 1.26, 36.57], [-9.44, -0.79, 36.57], [-7.43, -7.05, 36.3], [-2.59, -2.09, 36.3], [-5.05, -0.96, 35.75], [-11.5, -4.38, 35.77], [-1.93, 0.36, 35.14], [-10.28, -1.24, 35.13], [-9.05, -3.6, 34.6], [-4.39, 1.48, 34.6], [-5.42, -1.86, 34.32], [-12.33, -4.84, 34.33], [-8.27, -8.55, 34.17], [-4.06, -3.03, 34.18], [-6.62, 2.4, 34.0], [-8.05, -5.78, 33.99], [-6.78, -2.81, 33.85], [-13.16, -6.27, 33.85], [-0.78, -0.1, 33.03], [-5.53, -5.12, 33.03], [-8.4, -7.16, 33.03], [-7.97, 1.95, 33.03], [-11.1, -4.6, 33.03], [-5.27, -0.61, 33.03], [-9.59, -2.41, 32.21], [-3.21, 1.06, 32.22], [-9.75, -7.62, 32.07], [-8.31, 0.56, 32.08], [-2.79, -1.68, 31.89], [-7.01, -7.2, 31.88], [-10.95, -3.35, 31.74], [-4.03, -0.38, 31.74], [-7.32, -1.62, 31.47], [-11.98, -6.7, 31.47], [-4.96, 4.31, 31.04], [-6.0, -3.99, 30.88], [-11.3, -4.22, 30.29], [-4.97, -0.74, 30.36], [-3.58, -3.32, 29.84], [-8.44, -7.96, 29.77], [-5.26, 3.57, 29.53], [-6.85, -4.31, 29.41], [-8.08, -3.01, 29.3], [-3.86, 2.48, 29.36], [-10.64, -7.14, 29.01], [-7.8, -0.31, 28.94], [-6.56, 2.65, 28.85], [-7.73, -5.73, 28.94], [-10.09, -4.63, 28.06], [-5.33, 0.29, 28.28], [-8.21, -1.72, 28.02], [-12.04, -7.58, 28.12], [-5.69, -4.1, 28.07], [-14.56, -5.06, 28.42], [-4.04, -1.96, 27.94], [-12.51, -3.43, 27.37], [-9.71, -2.13, 27.31], [-2.94, 0.99, 27.34], [-12.3, -6.2, 27.0], [-6.8, -1.86, 26.9], [-5.23, -2.69, 26.92], [-13.4, -4.85, 27.1], [-2.13, -1.06, 26.74], [-6.56, -6.16, 26.69], [-4.77, -4.01, 25.76], [-14.62, -4.91, 25.84]], "largest_force_eV_per_A": 0.062}, "notes_on_the_results": {"warnings": ["The joined cell has rearranged, moving an atom of O in SiO₂ by 2.9 Å, and another search could end elsewhere.", "Alone, the slab of SiO₂ has rearranged, moving an atom of O by 2.7 Å. Its bare levels are that slab's, and the work is measured against it."]}, "run_times": ["structure search with the learned potential PET-MAD and D3 (252 atoms): 949 s on 16 vCPUs (AMD EPYC).", "r²SCAN+rVV10 potentials and edges of a bulk crystal in our DFT code, 2 runs (6 to 30 atoms): 6 to 19 s each on 16 vCPUs (AMD EPYC).", "HSE06 band edges of a bulk crystal in our DFT code (6 atoms): 8 s on 16 vCPUs (AMD EPYC).", "HSE06 band edges of a bulk crystal in our DFT code (30 atoms): 25 s on 60 vCPUs (Intel Xeon).", "r²SCAN+rVV10 relaxation of a slab in our DFT code, 3 runs (120 to 252 atoms): 95 to 523 s each on 16 vCPUs (AMD EPYC, Intel Xeon).", "r²SCAN+rVV10 single point of a slab in our DFT code, 3 runs (120 to 252 atoms): 55 to 353 s each on 16 vCPUs (AMD EPYC, Intel Xeon)."]}